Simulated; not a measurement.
{"property": "wetting of a surface by a metal: the energies of its first pseudomorphic layers", "metal": "Mo", "substrate": "V(100)", "series": ["Whole layers on V(100), by the metal", "Whole layers of Mo, by the substrate"], "slab": "The slab was cut from the bulk crystal, and its lowest 2 atoms are held. Its cell has 10 atoms.", "method": "Plane-wave PAW DFT, with a dipole correction, a 16×16 k-mesh shifted off Γ and 0.15 eV of Gaussian smearing, from which the energies are extrapolated to none. r²SCAN+rVV10 (cutoff 450 eV) chose the structures. PBEsol (420 eV), rev-vdW-DF2 (420 eV) and RPBE (420 eV) relaxed those again wherever they give a value, with no wider search. Each of these has its own lattice constant. In the DFT code each final energy had a search for lower electronic states with collinear spins, which doesn't try every magnetic order. There is no spin–orbit, zero-point or thermal term, and no vibrations were calculated. The free atom is in each method's lowest state, which needn't be the real atom's.", "search": "Each layer has one atom in the face's smallest cell. It was relaxed from each deep hollow of the best stack so far. Each method then relaxed the best again from a shifted start with no symmetry, while the other places may be saddles. The buried layer began as the first, with its atom and the substrate's top one swapped. The face's smallest cell allows nothing with a longer period, such as a slightly denser or looser layer, a dislocation, a ripple, or an alloy or antiferromagnetic order within a layer, any of which could lie lower. The clean face is unreconstructed too, which favours wetting where the real one reconstructs.", "definitions": "A layer's energy is the best stack's with it less the best without it, for each atom, over the unstrained bulk metal. If the first is negative, a whole layer is lower than large islands on this bare surface, so the metal wets it in equilibrium. If it's positive, this pseudomorphic layer alone doesn't wet.", "known_errors": "This method missed our own mark against measurements. In r²SCAN+rVV10 the first layer's sign gave the observed growth in 29 of 35 pairs, and wrongly said 'wets' in 1 and 'does not wet' in 5, while guessing that metals alone are wetted gets 29. Most of the latter misses are cobalt's. Real growth needn't be in equilibrium, and no nitride or carbide was among those pairs. On twelve of their own faces, metals' layers, which should be zero, were within 0.04 eV of it (about 1% of their cohesive energies). The smallest cell can hold a layer that isn't stable. Growing a stack layer by layer can miss a lower one. ", "doubts": ["Some of these results are doubtful; see the notes after them."], "layers'_energies_over_the_bulk_metal_eV": {"layer 1": {"r²SCAN+rVV10": 0.27, "PBEsol": 0.23, "rev-vdW-DF2": 0.21, "RPBE": 0.22}, "layer 2": {"r²SCAN+rVV10": 0.2, "PBEsol": 0.16, "rev-vdW-DF2": 0.17, "RPBE": 0.12}, "layer 3": {"r²SCAN+rVV10": 0.25, "PBEsol": 0.22, "rev-vdW-DF2": 0.22, "RPBE": 0.2}}, "agreement_on_the_sign": {"layer 1": "all 4 methods agree", "layer 2": "all 4 methods agree", "layer 3": "all 4 methods agree"}, "first_layer's_change_of_the_surface_energy_J_per_m2": {"r²SCAN+rVV10": 0.49, "PBEsol": 0.43, "rev-vdW-DF2": 0.39, "RPBE": 0.39}, "first_layer's_binding_against_free_atoms_eV": {"r²SCAN+rVV10": 5.72, "PBEsol": 6.89, "rev-vdW-DF2": 6.55, "RPBE": 5.43}, "first_layer_buried_under_the_substrate's_top_layer_over_lying_on_it_eV": {"r²SCAN+rVV10": -0.34, "PBEsol": -0.2, "rev-vdW-DF2": -0.18, "RPBE": -0.24}, "free_atom's_unpaired_electrons": {"r²SCAN+rVV10": 6.0, "PBEsol": 6.0, "rev-vdW-DF2": 6.0, "RPBE": 6.0}, "bulk_metal_cohesive_energy_eV": {"r²SCAN+rVV10": 5.99, "PBEsol": 7.12, "rev-vdW-DF2": 6.76, "RPBE": 5.65}, "in_r²SCAN+rVV10": {"surface_cell_ang": [[2.975, 0.0], [0.0, 2.975]], "bulk_metal": "bcc, with a = 3.143 Å", "principal_strains_of_the_layers_percent": {"against its own bcc (100)": [-5.3, -5.3]}, "clean_slab": {"work_function_eV": 3.85}, "with 1 layer": {"neighbours_beneath_from_the_first_layer_up": ["4 V at 2.53 Å and 1 V at 2.91 Å, and straight above V at a depth of 2.91 Å"], "bader_charges_from_the_first_layer_up_e": [-0.53], "Hirshfeld_moments_from_the_first_layer_up_muB": [0.58], "top_layer's_d_band_centre_within_-10_to_8_eV_of_the_Fermi_level_eV": 0.05, "work_function_eV": 4.06, "atoms_ang": ["V 0.000 0.000 2.000", "V 1.488 1.488 3.488", "V 0.000 0.000 4.962", "V 1.489 1.488 6.482", "V 0.003 0.000 7.944", "V 1.493 1.488 9.437", "V 0.009 0.000 10.945", "V 1.501 1.488 12.394", "V 0.017 0.000 13.917", "V 1.506 1.488 15.421", "Mo 2.997 2.975 16.826"]}, "with 2 layers": {"neighbours_beneath_from_the_first_layer_up": ["4 V at 2.62 Å, and straight above V at a depth of 3.10 Å", "4 Mo at 2.59 Å, and straight above V at a depth of 3.08 Å"], "bader_charges_from_the_first_layer_up_e": [-0.32, -0.12], "Hirshfeld_moments_from_the_first_layer_up_muB": [0.0, -0.02], "top_layer's_d_band_centre_within_-10_to_8_eV_of_the_Fermi_level_eV": 0.05, "work_function_eV": 4.0, "atoms_ang": ["V 0.000 0.000 2.000", "V 1.488 1.488 3.488", "V 0.001 0.000 4.961", "V 1.491 1.488 6.477", "V 0.005 0.000 7.952", "V 1.493 1.488 9.430", "V 0.006 0.000 10.926", "V 1.494 1.488 12.422", "V 0.008 0.000 13.876", "V 1.496 1.488 15.419", "Mo 2.984 2.975 16.977", "Mo 4.472 4.463 18.496"]}, "with 3 layers": {"neighbours_beneath_from_the_first_layer_up": ["4 V at 2.61 Å and 1 V at 3.03 Å, and straight above V at a depth of 3.03 Å", "4 Mo at 2.68 Å, and straight above V at a depth of 3.21 Å", "4 Mo at 2.61 Å, and straight above Mo at a depth of 3.20 Å"], "bader_charges_from_the_first_layer_up_e": [-0.36, 0.03, -0.09], "Hirshfeld_moments_from_the_first_layer_up_muB": [0.0, 0.0, 0.03], "top_layer's_d_band_centre_within_-10_to_8_eV_of_the_Fermi_level_eV": 0.01, "work_function_eV": 4.11, "atoms_ang": ["V 0.000 0.000 2.000", "V 1.488 1.488 3.488", "V 0.000 0.000 4.963", "V 1.492 1.488 6.477", "V 0.008 0.000 7.947", "V 1.498 1.488 9.437", "V 0.013 0.000 10.926", "V 1.502 1.488 12.396", "V 0.015 0.000 13.911", "V 1.503 1.488 15.394", "Mo 2.990 2.975 16.942", "Mo 4.478 4.463 18.601", "Mo 5.966 5.950 20.147"]}, "with the buried layer": {"top_atoms_ang": ["V 1.491 1.488 12.402", "V 0.003 0.000 13.928", "Mo 1.491 1.488 15.485", "V 2.980 2.975 16.945"]}}, "notes_on_the_results": {"doubts": ["The clean slab is magnetic in r²SCAN+rVV10 and RPBE, which may be an artefact, and the energies there include whatever of that magnetism the metal quenches."]}, "run_times": ["r²SCAN+rVV10 relaxation of a bulk metal in the DFT code, 2 runs (1 atoms): 9 to 10 s each on 8 vCPUs (AMD EPYC).", "r²SCAN+rVV10 relaxation of a clean slab (10 atoms): 377 s on 16 vCPUs (AMD EPYC).", "r²SCAN+rVV10 relaxation of whole layers, with the search for lower states, in the DFT code, 4 runs (11 to 13 atoms): 224 to 540 s each on 8 vCPUs (AMD EPYC).", "r²SCAN+rVV10 relaxation of whole layers from a shifted start, with no symmetry, in the DFT code, 8 runs (11 to 13 atoms): 236 to 618 s each on 8 vCPUs (AMD EPYC).", "PBEsol relaxation of a bulk metal in the DFT code, 2 runs (1 atoms): 7 to 11 s each on 8 vCPUs (AMD EPYC).", "PBEsol relaxation of a clean slab (10 atoms): 21 s on 16 vCPUs (AMD EPYC).", "PBEsol relaxation of whole layers, with the search for lower states, in the DFT code, 4 runs (11 to 13 atoms): 137 to 244 s each on 8 vCPUs (AMD EPYC).", "PBEsol relaxation of whole layers from a shifted start, with no symmetry, in the DFT code, 4 runs (11 to 13 atoms): 79 to 153 s each on 8 vCPUs (AMD EPYC).", "rev-vdW-DF2 relaxation of a bulk metal in the DFT code, 2 runs (1 atoms): 7 to 11 s each on 8 vCPUs (AMD EPYC).", "rev-vdW-DF2 relaxation of a clean slab (10 atoms): 24 s on 16 vCPUs (AMD EPYC).", "rev-vdW-DF2 relaxation of whole layers, with the search for lower states, in the DFT code, 4 runs (11 to 13 atoms): 88 to 169 s each on 8 vCPUs (AMD EPYC).", "rev-vdW-DF2 relaxation of whole layers from a shifted start, with no symmetry, in the DFT code, 4 runs (11 to 13 atoms): 79 to 214 s each on 8 vCPUs (AMD EPYC).", "RPBE relaxation of a bulk metal in the DFT code, 2 runs (1 atoms): 7 to 10 s each on 8 vCPUs (AMD EPYC).", "RPBE relaxation of a clean slab (10 atoms): 34 s on 16 vCPUs (AMD EPYC).", "RPBE relaxation of whole layers, with the search for lower states, in the DFT code, 4 runs (11 to 13 atoms): 181 to 348 s each on 8 vCPUs (AMD EPYC).", "RPBE relaxation of whole layers from a shifted start, with no symmetry, in the DFT code, 4 runs (11 to 13 atoms): 149 to 352 s each on 8 vCPUs (AMD EPYC).", "r²SCAN+rVV10 single point of a clean slab, with the search for lower states, in the DFT code (10 atoms): 123 s on 16 vCPUs (AMD EPYC).", "r²SCAN+rVV10 states of a free atom in the DFT code (1 atoms): 25 s on 8 vCPUs (AMD EPYC).", "PBEsol single point of a clean slab, with the search for lower states, in the DFT code (10 atoms): 49 s on 16 vCPUs (AMD EPYC).", "PBEsol states of a free atom in the DFT code (1 atoms): 10 s on 8 vCPUs (AMD EPYC).", "rev-vdW-DF2 single point of a clean slab, with the search for lower states, in the DFT code (10 atoms): 58 s on 16 vCPUs (AMD EPYC).", "rev-vdW-DF2 states of a free atom in the DFT code (1 atoms): 18 s on 8 vCPUs (AMD EPYC).", "RPBE single point of a clean slab, with the search for lower states, in the DFT code (10 atoms): 94 s on 16 vCPUs (AMD EPYC).", "RPBE states of a free atom in the DFT code (1 atoms): 9 s on 8 vCPUs (AMD EPYC)."]}